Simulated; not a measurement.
{"formula": "Hf2TiIr3", "space_group": "Immm", "property": "Bader charges", "method": {"name": "r²SCAN, with Bader's analysis of the density", "program": "our DFT code", "known_error": "In our tests on over 100 crystals, our DFT code's and VASP's mean charges of an element differed by 0.01 e in the median, and by about 0.3 e at most, in perchlorates, where our DFT code's match a calculation with all the electrons."}, "notes": ["Sites are numbered by element in the order of the structure's list, and are given only where an element's atoms differ by 0.05 e or more.", "A Bader charge is not an oxidation state: in a salt it's usually smaller, and in an alloy it also counts how the atoms share the space.", "Our own script averages the atoms' charges, and gives any maximum of the density on a bond between two like atoms of a non-metal or metalloid to those atoms.", "Electrons between the atoms, as in an electride, count as an atom's unless the density has a maximum there.", "The values leave out spin–orbit coupling."], "structure": {"cell": {"a": 3.125, "b": 4.38, "c": 14.797}, "sites": [["Hf", "4i", 0, 0, 0.3259], ["Ti", "2b", 0, 0.5, 0.5], ["Ir", "2d", 0.5, 0, 0.5], ["Ir", "4i", 0, 0, 0.1397]], "relaxed_in": "r²SCAN", "starting_structure": "a guess, made by putting other elements into another crystal's structure, and relaxing or resizing it with learned potentials"}, "values": {"mean_charges_e": {"Hf": 1.77, "Ti": 1.59, "Ir": -1.71}, "charges_of_unlike_sites_e": {"Ir1": -1.38, "Ir2": -1.87}, "mean_basin_volumes_Å3": {"Hf": 12.7, "Ti": 8.6, "Ir": 22.4}}, "ground_state": {"method": "r²SCAN", "program": "our DFT code", "energy_above_hull_meV_per_atom": 0, "magnetic_order": "none"}, "run_times": {"this_property": ["Our DFT code, r²SCAN single point with Bader charges (6 atoms, 972 k-points): 31 s on 4 vCPUs (AMD EPYC)."]}}